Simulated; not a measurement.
{"property": "how strain changes a point defect's energies", "host": "germanium", "formula": "Ge", "defect": "C on a site of Ge paired with Ga on a site of Ge", "symbol": "C_Ge–Ga_Ge", "method": "Plane-wave PAW DFT, in a supercell of 256 sites with one k-point away from Γ, Gaussian smearing of 0.01 eV and no symmetry, at 0 K and without vibrations, dispersion or spin–orbit coupling. Each charge starts from its own lowest site, structure and spin, which a search of many sites, rebonded shapes and random moves had found in r²SCAN and HSE06, without strain and with an older build. HSE06 relaxed the atoms to 0.005 eV/Å without strain, and to 0.01 at each strain of the series. DD-r²SCAN and r²SCAN each moved the atoms again, without strain. Each method has its own lattice and elastic constants, and its cutoff's middle is 390 eV in HSE06, 450 eV in DD-r²SCAN and 450 eV in r²SCAN. DD-r²SCAN is a dielectric-dependent global hybrid on r²SCAN, whose 5.8% of exact exchange is the inverse of r²SCAN's optical permittivity. Each relaxed cell was searched for lower electronic states. A strained one starts from the unstrained structure and magnetic order, so another form may come lower under strain. Dipoles come from the stress less the perfect supercell's, averaged over the defect's own symmetry. Charged formation energies have Kumagai and Oba's correction, with r²SCAN's static permittivity and its slope in the strain. Their dipoles take the band edge's own slope, in place of the program's estimated offset.", "known_error": "Against measurements, and as a share of their mean size, HSE06 missed the volumes of 12 dopants in Si, Ge, GaAs and diamond by 20% on average, the pressure shifts of 16 levels in Si, Ge, GaAs and InP by 19%, and the traceless dipoles of 6 defects in Si and diamond by 26%, with every clear sign right. Most of those levels' shifts are largely the band's own. No other host was checked, and so no oxide or nitride.", "definitions": "Strain and stress are positive in tension. The conventional cell's a lies along x and its b in the plane of x and y, and tensors are listed as xx, yy, zz, yz, xz and xy. The elastic dipole is minus the formation energy's slope in the strain, with the atoms' chemical potentials fixed. The relaxation volume is that energy's slope in the pressure, where 1 Å³ is 6.24 meV/GPa. It's the crystal's change of volume at a fixed number of sites. An atom's listed neighbours are only its nearest, and may leave out bonds that are over about a tenth longer. A charged defect's values depend on where its electrons go, and have the Fermi level tied to the valence band's top unless they name the conduction band. Where a strain splits either edge, dipoles and slopes take its mean, while the series takes the highest valence state and the lowest conduction one. Germanium's gap and conduction edge are taken at L, as in the real crystal, though a method can put Γ lower. Under biaxial strain the crystal is a film on the named plane with a free face, and under uniaxial stress a bar along the named direction with free sides, both by linear elasticity. Slopes are for the printed orientation under each equivalent plane or direction. The series takes at each sign the one that lowers the energy most, as if the defect could turn.", "notes": ["In this host relaxation volumes, and the slopes that follow from them, depend on the supercell's size. In r²SCAN a larger supercell changed 9 of 13 tested states' relaxation volumes in this host by 12 to 36%."], "host_crystal": {"space_group": "Fd-3m", "a_b_c_Å": {"HSE06": [5.686, 5.686, 5.686], "DD-r²SCAN": [5.667, 5.667, 5.667], "r²SCAN": [5.676, 5.676, 5.676]}, "volume_per_atom_Å3": {"HSE06": 22.98, "DD-r²SCAN": 22.75, "r²SCAN": 22.86}, "bulk_modulus_GPa": {"HSE06": 72, "DD-r²SCAN": 74, "r²SCAN": 72}, "elastic_constants_in_HSE06_GPa": {"C11": 128, "C12": 44, "C44": 68}, "band_gap_eV": {"HSE06": 0.74, "DD-r²SCAN": 0.67, "r²SCAN": 0.43}, "gap_under_pressure_meV_per_GPa": {"HSE06": 50.6, "DD-r²SCAN": 48.3, "r²SCAN": 46.5}, "dipole_to_add_per_unit_charge_for_the_conduction_band_in_HSE06_eV": [3.7, 3.7, 3.7, 0.0, 0.0, 0.0]}, "states": [{"charge": -1, "net_spin_μB": 0, "structure_in_HSE06": {"point_group_within_0.04_Å": "3m", "in_words": "One Ga has 1 C at 2.11 Å and 3 Ge at 2.50 Å, and lies 0.42 Å from a site of Ge, which in the perfect crystal has 4 neighbours at a mean 2.46 Å. One C has 3 Ge at 2.07 Å and 1 Ga at 2.11 Å, and lies on a site of Ge, which in the perfect crystal has 4 neighbours at a mean 2.46 Å. The host's other largest moves are Ge by 0.37 Å, Ge by 0.37 Å and Ge by 0.37 Å.", "nearest_atoms_Å": ["Ga 0.61 0.61 0.61", "C -0.61 -0.61 -0.61", "Ge 0.62 -1.79 -1.79", "Ge -1.79 0.62 -1.79", "Ge -1.79 -1.79 0.62", "Ge 2.18 2.18 -0.55", "Ge 2.18 -0.55 2.18", "Ge -0.55 2.18 2.18"]}, "Bader_charges_and_volumes_in_HSE06": "Ga +0.68 e and 17.3 Å³; C -1.35 e and 16.1 Å³", "elastic_dipole_eV": {"HSE06": [-12.4, -12.4, -12.4, 0.2, 0.2, 0.2], "DD-r²SCAN": [-12.3, -12.3, -12.3, 0.1, 0.1, 0.1], "r²SCAN": [-12.1, -12.1, -12.1, 0.1, 0.1, 0.1]}, "relaxation_volume_Å3": {"HSE06": -27.5, "DD-r²SCAN": -26.7, "r²SCAN": -27.0}, "relaxation_volume_with_the_Fermi_level_at_the_conduction_band_Å3": {"HSE06": -35.6, "DD-r²SCAN": -34.5, "r²SCAN": -34.5}, "slopes_of_the_formation_energy": {"meV_per_%_of_biaxial_strain": {"(0 0 1), (0 1 0), (1 0 0)": {"HSE06": 162, "DD-r²SCAN": 160, "r²SCAN": 158}}, "meV_per_%_of_strain_under_uniaxial_stress": {"[1 1 0], [0 1 1], [1 0 1]": {"HSE06": 77, "DD-r²SCAN": 78, "r²SCAN": 76}, "[1 -1 0], [1 0 -1], [0 1 -1]": {"HSE06": 81, "DD-r²SCAN": 80, "r²SCAN": 78}}}}], "agreement_of_the_methods": "Each of the defect's volumes and slopes has 3 methods. Of the 5 that aren't close to zero, they agree on every sign, and their range is a median 3% of the largest size.", "series_in_HSE06": {"hydrostatic_pressure": {"volume_change_%": [-1.5, 0.0, 1.5], "pressure_GPa": [1.13, 0.0, -1.04], "band_gap_eV": [0.796, 0.74, 0.686], "charge_-1": {"change_in_formation_energy_meV": [-191, 0, 182], "mean_distance_from_Ga_to_its_1_nearest_C_Å": [2.1, 2.112, 2.12], "mean_distance_from_C_to_its_3_nearest_Ge_Å": [2.062, 2.072, 2.083]}}, "biaxial_strain_on_(0 0 1)_unless_another_is_named": {"strain_%": [-2.0, -1.0, 0.0, 1.0, 2.0], "stress_GPa": [-3.05, -1.47, 0.0, 1.36, 2.62], "volume_change_per_unit_strain": 1.3, "band_gap_eV": [0.715, 0.735, 0.74, 0.598, 0.45], "rise_of_the_valence_top_beyond_its_mean_slope_meV": [101, 48, 0, 91, 179], "what_spin–orbit_coupling_would_add_to_that_rise_meV": [1, 0, 0, -35, -54], "charge_-1": {"change_in_formation_energy_meV": [-443, -215, 0, 67, 128], "mean_distance_from_Ga_to_its_1_nearest_C_Å": [2.092, 2.101, 2.112, 2.119, 2.13], "mean_distance_from_C_to_its_3_nearest_Ge_Å": [2.054, 2.064, 2.072, 2.081, 2.09]}}, "uniaxial_stress_along_[1 1 0]_unless_another_is_named": {"strain_%": [-1.0, 0.0, 1.0], "stress_GPa": [-1.42, 0.0, 1.35], "volume_change_per_unit_strain": 0.64, "band_gap_eV": [0.639, 0.74, 0.616], "rise_of_the_valence_top_beyond_its_mean_slope_meV": [68, 0, 44], "what_spin–orbit_coupling_would_add_to_that_rise_meV": [-27, 0, -12], "charge_-1": {"direction": ["[1 -1 0]", null, "[1 1 0]"], "change_in_formation_energy_meV": [-151, 0, 32], "mean_distance_from_Ga_to_its_1_nearest_C_Å": [2.112, 2.112, 2.12], "mean_distance_from_C_to_its_3_nearest_Ge_Å": [2.067, 2.072, 2.075]}}}, "run_times": ["HSE06 relaxation and search for lower states of the perfect supercell, in the DFT code (256 atoms): 84 s on one H200.", "HSE06 relaxation and search for lower states, in the DFT code (256 atoms): 90 s on one H100.", "HSE06 relaxations and searches for lower states under strain of the perfect supercell, in the DFT code, 4 runs (256 atoms): 146 to 266 s each on one H200.", "HSE06 relaxations and searches for lower states under strain, in the DFT code (256 atoms): 674 s on one H100.", "DD-r²SCAN relaxation and search for lower states of the perfect supercell, in the DFT code (256 atoms): 108 s on one H200.", "DD-r²SCAN relaxation and search for lower states, in the DFT code (256 atoms): 116 s on one H100.", "r²SCAN relaxation and search for lower states of the perfect supercell, in the DFT code (256 atoms): 252 s on 32 vCPUs (AMD EPYC).", "r²SCAN relaxation and search for lower states, in the DFT code (256 atoms): 441 s on 32 vCPUs (Intel Xeon 6975P-C)."]}